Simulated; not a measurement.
{"series": "The Σ3 (110)/(114)[1-10] asymmetric tilt boundary in fluorite crystals", "what_changes": "the crystal", "about": "These values are gathered from the members' own records, and the series may have further members that aren't given here. A pair of members is compared in the methods that have both. The methods disagree on it if two put it in opposite orders, each by more than any stated margin, and it's otherwise too close to tell if one is within that margin. Signs are counted likewise. A percentage is null where the mean size is within the margin. Agreement between methods doesn't show that they're right.", "quantities": [{"quantity": "the boundary's energy, in J/m²"}, {"quantity": "the work of separation, in J/m²"}, {"quantity": "the excess volume, in Å³/Å²", "methods_and_checks": [{"for": ["CoSi2"], "about": "DFT at 0 K in the DFT code, on the lowest form that a search with potentials found, but for any that was set aside. r²SCAN relaxed it, and PBEsol and RPBE are single points, scaled to their own bulk volumes. The boundary has the crystal's own composition. The parted faces keep the boundary's repeat, or a small multiple of it, with no larger reconstruction, and may keep part of the boundary. A larger repeat or a further search may find a weaker cut. Our energies of conducting compounds' boundaries have no lab check, as we found no usable measurement."}, {"for": ["NiSi2"], "about": "DFT at 0 K in the DFT code, on the lowest form that a search with potentials found, but for any that was set aside. r²SCAN relaxed it, and PBEsol and RPBE are single points, scaled to their own bulk volumes. The boundary has the crystal's own composition. The parted faces keep the boundary's repeat, with no larger reconstruction, and may keep part of the boundary. A larger repeat or a further search may find a weaker cut. Our energies of conducting compounds' boundaries have no lab check, as we found no usable measurement."}], "members": [{"member": "CoSi2", "note": "So one of another composition may be lower. Few or none of the search's random starts led straight to this form, so a lower one may well exist. The grains are distorted even in their middles (an atom's neighbours lie up to 0.14 Å from their places), so the two boundaries interact. ", "r²SCAN": 0.19}, {"member": "NiSi2", "r²SCAN": 0.33}]}]}